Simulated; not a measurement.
{"formula": "Mg3Au3Ga8", "space_group": "Immm", "property": "Bader charges", "method": {"name": "r²SCAN, with Bader's analysis of the density", "program": "our DFT code", "known_error": "In our tests on over 100 crystals, our DFT code's and VASP's mean charges of an element differed by 0.01 e in the median, and by about 0.3 e at most, in perchlorates, where our DFT code's match a calculation with all the electrons."}, "notes": ["Sites are numbered by element in the order of the structure's list, and are given only where an element's atoms differ by 0.05 e or more.", "A Bader charge is not an oxidation state: in a salt it's usually smaller, and in an alloy it also counts how the atoms share the space.", "Our own script averages the atoms' charges, and gives any maximum of the density on a bond between two like atoms of a non-metal or metalloid to those atoms.", "Electrons between the atoms, as in an electride, count as an atom's unless the density has a maximum there.", "The values leave out spin–orbit coupling."], "values": {"mean_charges_e": {"Mg": 1.59, "Au": -1.0, "Ga": -0.22}, "charges_of_unlike_sites_e": {"Au1": -0.95, "Au2": -1.03, "Ga1": 0.03, "Ga2": -0.47}, "mean_basin_volumes_Å3": {"Mg": 7.2, "Au": 23.6, "Ga": 20.0}}, "structure": {"cell": {"a": 4.121, "b": 10.175, "c": 12.034}, "sites": [["Mg", "2a", 0, 0, 0], ["Mg", "4i", 0, 0, 0.3243], ["Au", "2d", 0.5, 0, 0.5], ["Au", "4h", 0, 0.2028, 0.5], ["Ga", "8l", 0, 0.2818, 0.1423], ["Ga", "8l", 0, 0.3787, 0.3384]], "relaxed_in": "r²SCAN", "starting_structure": "a guess, made by putting other elements into a known structure and scaling its cell"}, "ground_state": {"method": "r²SCAN", "program": "our DFT code", "energy_above_hull_meV_per_atom": 99, "magnetic_order": "none"}, "run_times": {"this_property": ["Our DFT code, r²SCAN single point with Bader charges (14 atoms, 375 k-points): 20 s on 16 vCPUs (Intel Xeon)."]}}